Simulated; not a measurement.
{"formula": "K2SeS3", "space_group": "P2_1/c", "property": "orbital make-up of the electronic states", "method": {"name": "r²SCAN+rVV10, with Löwdin's projections of the states", "program": "our DFT code", "known_error": "In our tests on 61 crystals, our DFT code and VASP agreed within 0.05 eV on a centre and 1 point on a share nine times in ten, but another choice of orbitals often changes a share by 10 to 60% of itself, and typically moves a centre by 0.1 eV, or by 0.3 for an early metal's d and 0.7 for a metal's p."}, "notes": ["Our DFT code projects the states on free atoms' orbitals, made orthogonal by Löwdin's method, and our own script averages over energy, so counts and shares are approximate.", "A shell's centre is the mean energy of the middle 80% of its filled states, over all its element's atoms, and its marks are the means around their 10% and 90% points. Its count includes its share of the bonds, so a formally empty shell has one too.", "Energies are from the valence-band top, and states are counted down to −17 eV. A shell may have gaps between its marks, so its centre is a mean and needn't be a level. Weight in a distant band can pull a mark far out, and the centre too.", "The shares of the highest filled and the lowest empty state are means over any states that are degenerate with them. Those within 0.3 eV can differ, since a flatter band nearby can outweigh that state.", "The rest of the states lies in shells that aren't named, such as most elements' outer s, or in no orbital, as between the atoms. Most metals' empty p shells aren't projected on, so their neighbours' counts and shares take in part of that weight.", "These states are calculated without spin–orbit coupling, which would split Se 4p.", "The remaining notes are on the crystal's structure and ground state.", "The gap in r²SCAN+rVV10 is typically 20 to 30% too narrow, by our tests."], "caution": "The crystal's structure or ground state is in some doubt; see the notes after the results.", "values": {"filled_shells": {"K 3p": {"electrons_per_atom": 6.0, "centre_eV": -12.5, "lower_mark_eV": -12.7, "upper_mark_eV": -12.1}, "Se 4p": {"electrons_per_atom": 3.5, "centre_eV": null, "lower_mark_eV": null, "upper_mark_eV": -2.9}, "S 3p": {"electrons_per_atom": 4.8, "centre_eV": -1.31, "lower_mark_eV": -4.7, "upper_mark_eV": -0.2}}, "shares_within_0.3_eV_of_the_valence_band_top_percent": {"S 3p": 92, "Se 4p": 4, "the rest": 4}, "shares_within_0.3_eV_of_the_conduction_band_bottom_percent": {"S 3p": 53, "Se 4p": 24, "the rest": 23}, "shares_of_the_highest_filled_state_percent": {"S 3p": 86, "Se 4p": 8, "the rest": 6}, "shares_of_the_lowest_empty_state_percent": {"S 3p": 54, "Se 4p": 24, "the rest": 22}}, "structure": {"cell": {"a": 6.298, "b": 9.095, "c": 14.215, "beta": 115.63}, "sites": [["K", "4e", 0.0155, 0.1008, 0.2512], ["K", "4e", 0.3425, 0.629, 0.5847], ["Se", "4e", 0.2731, 0.1917, 0.5785], ["S", "4e", 0.0567, 0.6474, 0.9114], ["S", "4e", 0.1809, 0.1656, 0.9402], ["S", "4e", 0.4764, 0.1659, 0.2131]], "relaxed_in": "r²SCAN+rVV10", "starting_structure": "a guess, made by putting other elements into another crystal's structure, and relaxing or resizing it with learned potentials"}, "ground_state": {"method": "r²SCAN+rVV10", "program": "our DFT code", "energy_above_hull_meV_per_atom": 50, "magnetic_order": "none"}, "notes_on_the_results": {"notes": ["Part of Se 4p lies far down, among the s bands, which pull its lower mark down to −11.8 eV, and can pull its centre too, which comes out at −5.12 eV, so neither is given as a value.", "The highest energy at which K 3p holds most of the states is −12.28 eV, and the next band begins 0.35 eV above that.", "The remaining notes are on the crystal's structure and ground state.", "The crystal's relaxation moved far from the starting structure."]}, "run_times": {"this_property": ["Our DFT code, r²SCAN+rVV10 single point with density of states (24 atoms, 36 k-points, 270-point k-mesh for the density of states): 2.1 min on 16 vCPUs (Intel Xeon)."]}}